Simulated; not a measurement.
{"title": "Ordered monolayers of R–Si(OH)₃ (R = pentafluorophenyl) on α-cristobalite SiO₂(101) with 4.9 single silanols per nm²", "method": "Plane-wave PAW DFT in VASP 6.6.1, at 0 K with no vibrations. rev-vdW-DF2 relaxed the structures, and r²SCAN+rVV10, optB88-vdW and BEEF-vdW are single points on those. The three vdW-DFs use VASP's recommended PAW datasets at 500 eV, and r²SCAN+rVV10 harder ones at 600 eV. The single points have real-space projectors, a dipole correction and on a metal a finer mesh of k-points than the relaxations. Smearing is Gaussian, of 0.15 eV on a metal and otherwise 0.03, and energies are extrapolated to none. At each density, rigid molecules with extended chains were packed from random starts, the learned potential PET-MAD-S with D3 relaxed and varied the best of those, and DFT relaxed the lowest few. The free molecule is the lowest of up to four conformers, with its chain extended.", "known_errors": "This kind of calculation missed our marks against measured monolayers, each of which was compared at its measured density, or else at the one with the lowest energy per molecule. For 33 layers the change of work function was off by 0.5 to 0.6 eV (69 to 87%, by the functional), mostly too negative, which is about as poor as guessing one value. Only 8 of those were measured from a clean face, and there rev-vdW-DF2 was off by 0.4 eV (56%). The tilts of 22 were off by 23° (109%), mostly too large. The thicknesses of 13 were off by 18%, and the densities of 18 by 19%, both mostly too small. The energies are unchecked. A second, harder search of 55 random layers found a packing over 0.1 eV lower for 3 of them, by up to 0.3 eV (16%). It moved their changes of work function, which depend strongly on the packing, by about 0.14 eV (12%) on average, and by up to 1.6 eV. Finer k-points moved 16 layers' energies by at most 0.02 eV (0.3% on average). The layer is a perfect crystal with at most three molecules in its cell, on a flat face. So small a cell can space the heads unevenly, which overstates a layer's crowding. A real layer has disordered chains, domains and pinholes, and may rebuild the face, as thiolates do on Cu, Ag and Au by binding adatoms. The search started from the stated form of the head, with acidic protons free to move, so another form may be lower. No barrier to forming the layer, or to its falling apart, was calculated. The energies leave out the entropy that a gas loses on binding, and any solvent, so they don't by themselves say which density forms. Its silanols aren't condensed with each other, as a real silane layer's partly are.", "face": {"name": "α-cristobalite SiO₂(101) with 4.9 single silanols per nm²", "made": "The slab was cut from the bulk crystal, with two sheets of tetrahedra. Its lowest layers are held at the bulk's places, and their cut bonds are capped with H. Its top was annealed with the learned potential PET-MAD-S 1.6, and r²SCAN+rVV10 then chose among several forms. It keeps the lattice constants of r²SCAN+rVV10, and was relaxed again in each layer's own cell."}, "molecule": {"formula": "C₆H₃F₅O₃Si", "smiles": "O[Si](O)(O)c1c(F)c(F)c(F)c(F)c1F", "R": "pentafluorophenyl"}, "equation": "O–H* + R–Si(OH)₃ → O–Si(OH)₂R* + H₂O", "notation": "* marks what is on the face, and a negative energy is downhill from the clean face and the gas. A tilt is from the face's normal, and the thickness runs from the clean face's highest atom to each molecule's highest, both other than H, and is averaged over the cell's molecules. The change of work function is that of the vacuum level over the face, against that under the slab. It leaves out band bending.", "layers": [{"molecules_per_nm²": 2.45, "area_per_molecule_Å²": 40.8, "molecules_in_the_cell": 1, "k_points": "4×2", "energy_of_the_equation_per_molecule_eV": {"rev-vdW-DF2": -1.04, "r²SCAN+rVV10": -1.15, "optB88-vdW": -1.33, "BEEF-vdW": -0.98}, "energy_per_area_in_rev-vdW-DF2_eV_per_nm²": -2.5, "change_of_work_function_eV": {"rev-vdW-DF2": 0.63, "r²SCAN+rVV10": 0.63, "optB88-vdW": 0.63, "BEEF-vdW": 0.62}, "tilt_of_each_tail_degrees": [62], "thickness_Å": 5.2, "each_molecule's_bonds_to_the_face_Å": ["Si–O 1.64"], "packings_relaxed_with_the_potential": 60, "DFT's_other_packings_above_it_eV_per_molecule": [0.04, 0.11]}], "structure_of_one_layer": {"molecules_per_nm²": 2.45, "cell_Å": [[3.727, -3.173, 0.0], [5.402, 6.346, 0.0], [0.0, 0.0, 36.0]], "atoms_Å": ["O 5.86 1.10 2.33 held", "Si 6.59 2.54 2.35 held", "H 7.08 2.81 1.00 held", "O 5.54 3.69 2.77 held", "Si 2.25 0.29 2.84 held", "H 1.73 0.18 1.47 held", "O 3.73 -0.36 2.90 held", "O 2.38 1.84 3.29 held", "Si 5.23 0.02 3.35 held", "O 7.81 2.58 3.41 held", "Si 5.38 4.89 3.87", "O 1.29 -0.50 3.90", "O 5.25 0.66 4.84", "O 5.18 4.28 5.36", "O 3.95 -0.98 6.44", "Si 4.71 0.46 6.36", "O 3.66 1.65 6.73", "Si 5.82 4.46 6.85", "O 7.29 3.76 6.93", "O 0.61 -0.31 7.23", "Si 3.40 -2.17 7.38", "O 5.93 0.55 7.42", "Si 3.49 2.82 7.86", "O 4.82 3.75 7.93", "O 3.44 -1.63 8.94", "H 3.29 -2.28 9.66", "O 3.21 2.18 9.31", "Si 3.56 1.66 10.82", "O 2.20 1.45 11.69", "O 4.35 0.23 10.71", "C 4.77 2.85 11.64", "C 4.43 3.68 12.71", "F 3.15 3.75 13.15", "C 5.35 4.48 13.38", "F 4.97 5.28 14.40", "C 6.69 4.47 12.97", "F 7.60 5.21 13.61", "C 7.05 3.68 11.89", "F 8.36 3.65 11.49", "C 6.10 2.90 11.24", "F 6.54 2.16 10.19", "H 1.55 2.19 11.63", "H 4.09 -0.36 9.95"]}, "run_times": ["rev-vdW-DF2 relaxation of a molecule in VASP, with the learned potential PET-MAD-S choosing the steps, 2 runs (18 atoms): 973 to 1,180 s each on 32 vCPUs (AMD EPYC).", "single points of a molecule in VASP, in rev-vdW-DF2, optB88-vdW, BEEF-vdW (18 atoms): 1,552 s on 32 vCPUs (AMD EPYC).", "single points of a molecule in VASP, in r²SCAN+rVV10 (18 atoms): 356 s on 32 vCPUs (AMD EPYC).", "single points of a molecule in VASP, in rev-vdW-DF2, optB88-vdW (18 atoms): 1,046 s on 32 vCPUs (AMD EPYC).", "rev-vdW-DF2 relaxation of a molecule in VASP, with the learned potential PET-MAD-S choosing the steps (3 atoms): 206 s on 8 vCPUs (AMD EPYC).", "single points of a molecule in VASP, in rev-vdW-DF2, optB88-vdW, BEEF-vdW (3 atoms): 410 s on 8 vCPUs (AMD EPYC).", "single points of a molecule in VASP, in r²SCAN+rVV10 (3 atoms): 295 s on 8 vCPUs (AMD EPYC).", "search over packings with the learned potential PET-MAD-S and D3 (43 atoms): 380 s on 16 vCPUs (AMD EPYC).", "rev-vdW-DF2 relaxation in VASP, with the learned potential PET-MAD-S choosing the steps, 5 runs (28 to 43 atoms): 365 to 693 s each on 16 vCPUs (AMD EPYC, Intel Xeon).", "single points in VASP, in rev-vdW-DF2, optB88-vdW, BEEF-vdW, 2 runs (28 to 43 atoms): 554 to 621 s each on 16 vCPUs (AMD EPYC).", "single points in VASP, in r²SCAN+rVV10, 2 runs (28 to 43 atoms): 504 to 575 s each on 32 vCPUs (AMD EPYC, Intel Xeon).", "single points in VASP, in rev-vdW-DF2, with spin (43 atoms): 353 s on 16 vCPUs (AMD EPYC)."]}